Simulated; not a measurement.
{"material": "I4/mcm Nb₅Si₃(110) on C2/c Lu₂SiO₅(11-1)", "family": "metals on semiconductors and insulators", "design": {"substrate": "Lu2SiO5", "film": "Nb5Si3", "fit": 1}, "method": "One abrupt interface between two stoichiometric slabs in vacuum, at 0 K, with the film strained to the substrate. Indices are on the axes of each space group's standard setting. Each crystal was relaxed beforehand in r²SCAN+rVV10 in VASP. The learned potential PET-MAD ranked its faces and endings, and with D3 chose the arrangement, and but for magnetic metals and some other magnets set the film's thinning and inner displacements and each slab's far face, which DFT holds as they are. r²SCAN+rVV10 in our DFT code (PAW, 480 eV, dipole correction) relaxed up to 6 Å on each side of the interface, and the same atoms of each slab alone, for up to three pairs of endings. The values are those of the pair with the highest work of separation less the cost of its two cuts, which is the potential's less what the bare slabs gain in DFT. Band edges are those of the unstrained bulk crystals in HSE06, plus any spin–orbit shift from r²SCAN in VASP, lined up by the atoms' potentials in each slab's middle, and followed to the interface along any field there.", "check_against_measurements": {"summary": "The barriers were compared with published measurements on 249 pairs, whatever face was measured and with a pair's two barriers related by its measured gap, and were 0.45 eV off for electrons and 0.53 for holes (root mean square), with the largest misses on wide gaps. Their differences between two substrates under one metal beat predicting none, though for electrons only narrowly without the gaps of over 5 eV, but those between two metals on one substrate didn't: they were 0.44 eV off against 0.38, though 70% of those measured at 0.2 eV or more had the right sign. The works were compared with those of 62 pairs, mostly from liquid drops on ceramics or glass and then raised by 28% (the median by which the solid metals' calculated surface energies exceed their liquids' measured surface tensions), and were 0.76 J/m² too high on average, most of all on nitrides, SiC and diamond, and their differences were worse than predicting none (1.04 against 0.54 J/m²). The dipole is unchecked. Where two metals' barriers were calculated to differ by 0.65 eV or more, the measured difference was typically a third of that, so a ranking of metals is the calculation's, and may not hold in real contacts. The 25 electron barriers that were calculated at 0.6 eV or less, with 1.5 eV or more for holes, were 0.5 eV too low on average. About a fifth of the library was added after this comparison: most of its magnets, ordered alloys and semimetals, every crystal of over 24 atoms, and those with Pr, Nd or a noble gas. Eleven electron barriers with those metals, seven of them Cr's, were then 0.77 eV off, or 0.43 without Cr on BN, which was 2.2 eV too low. Three more were stopped unfinished.", "properties": {"electron barrier": {"bar": "missed, with an error in a change of substrate of 0.63 eV, against a bar of 0.40 and 1.31 for predicting no change", "least_change_taken_as_resolved": "0.65 eV"}, "hole barrier": {"bar": "missed, with an error in a change of substrate of 0.80 eV, against a bar of 0.40 and 1.71 for predicting no change", "least_change_taken_as_resolved": "0.8 eV"}}, "failed": {"a barrier's change between two metals on one substrate": "an error of 0.44 eV, against a bar of 0.40 and 0.38 for predicting no change", "work of separation": "an error in a change of 1.04 J/m², against a bar of 0.45 and 0.54 for predicting no change"}}, "known_limit": "Against measurements of liquid metals on crystals with a gap, this method's works of separation did worse than predicting no change. They are those of ideal, clean faces, and can be many times the measured ones, above all on diamond, SiC and nitrides. Where our DFT code holds a lanthanide's 4f shell in the core, it uses pslibrary's PAW files with an added f projector. That projector was set by agreement with VASP, so a repeat in VASP isn't wholly independent.", "warnings": ["The 4f electrons of Lu are held in the core, as for a trivalent atom, by pslibrary's PAW files with an added f projector that was set by agreement with VASP.", "Only those faces of Lu₂SiO₅ that have small cells were tried, so it may have one of lower energy.", "Nothing tests how far the two crystals would react in time, or whether this interface could be grown. Other faces, endings or oxygen contents can give very different values."], "caution": "Some of these results are doubtful; see the notes after them.", "substrate": {"formula": "Lu2SiO5", "space_group": "C2/c", "lattice_lengths_A": [14.141, 6.564, 10.09], "face": "(11-1)", "cells_in_the_ending": 1, "outer_planes_before_relaxing": "LuO₂, LuSiO₃ at 0.9 Å, Lu₂O at 1.6 Å, O₂ at 2.0 Å (the cut goes through a plane of LuO₃, and leaves it partly filled, with LuO₂)", "on_the_relaxed_bare_face": "each element's outermost atom lies at a depth of 0.0 Å for O, 0.3 Å for Lu and 1.0 Å for Si", "hse06_gap_eV": 6.52, "r2scan_rvv10_gap_without_spin_orbit_coupling_eV": 5.37, "spin_orbit_coupling_included": true, "bare_ionisation_energy_eV": 7.15, "bare_electron_affinity_eV": 0.63}, "film": {"formula": "Nb5Si3", "space_group": "I4/mcm", "lattice_lengths_A": [10.031, 10.031, 5.051], "face": "(110)", "cells_in_the_ending": 1, "outer_planes_before_relaxing": "Nb₂, Nb₂Si at 1.0 Å, Si₂ at 2.1 Å", "on_the_relaxed_bare_face": "each element's outermost atom lies at a depth of 0.0 Å for Nb and 0.5 Å for Si", "note": "The lattice lengths are the unstrained crystal's, and the bare levels the strained film's.", "bare_work_function_eV": 4.06}, "fit": "4 cells of Nb₅Si₃(110) on 2 of Lu₂SiO₅(11-1), with [1-11] along [1-10], in 145.2 Å² and 384 atoms; the film is strained by +3.8% and −2.4% in the plane and −0.2% along its normal", "values": {"electron_barrier_eV": 1.55, "hole_barrier_eV": 4.97, "work_of_separation_J_per_m2": 1.66, "shortest_distance_across_A": 2.0, "interface_dipole_eV": 1.88}, "standard_errors": {}, "definitions": {"electron_barrier_eV": "The substrate's conduction edge less the Fermi level.", "hole_barrier_eV": "The Fermi level less the substrate's valence edge.", "work_of_separation_J_per_m2": "The energy to part the interface into two relaxed slabs, with the film still strained.", "shortest_distance_across_A": "The shortest distance between an atom of the substrate and one of the film.", "interface_dipole_eV": "How far joining raises the film's levels against the substrate's, from where a common vacuum level puts them."}, "search": ["the learned potential PET-MAD, with D3's dispersion, relaxed 30 placings of 3 pairs of endings, and has a work of separation of 1.87 J/m² for this one", "Lu₂SiO₅ ends, before relaxing and in one cell of its face, in LuO₂, LuSiO₃ at 0.9 Å, Lu₂O at 1.6 Å, O₂ at 2.0 Å (the cut goes through a plane of LuO₃, and leaves it partly filled, with LuO₂)", "Nb₅Si₃ ends, before relaxing and in one cell of its face, in Nb₂, Nb₂Si at 1.0 Å, Si₂ at 2.1 Å"], "other_endings": ["in the same DFT with Nb₅Si₃ ending in Nb₂Si₂, Nb₂ at 1.5 Å, Nb₂Si at 2.5 Å, which ranks 0.34 J/m² behind: electron barrier 1.66 eV, hole barrier 4.85 eV, dipole +2.10 eV and work of separation 1.30 J/m², with a bare work function of 4.40 eV for Nb₅Si₃ and Si–O nearest across (its joined cell's furthest atom, of O, moved 1.45 Å; less sure, for a rearranged joined cell and an unsettled relaxation)", "in the same DFT with Nb₅Si₃ ending in Si₂, Nb₂Si at 1.1 Å, Nb₂ at 2.1 Å, which ranks 0.52 J/m² behind: electron barrier 2.17 eV, hole barrier 4.35 eV, dipole +2.06 eV and work of separation 1.25 J/m², with a bare work function of 4.86 eV for Nb₅Si₃ and Si–O nearest across (its joined cell's furthest atom, of O, moved 0.53 Å)"], "bonding": "shortest distance across 2.00 Å (Nb–O, the film's atom first); contacts within 1.17 times their covalent radii and 0.7 Å of both atoms' shortest: Nb–O 8.3 per nm² at 2.00–2.52 Å, Si–Lu 1.4 per nm² at 2.79–3.10 Å, Nb–Lu 4.1 per nm² at 2.81–3.75 Å", "structure": {"cell_A": [[7.795, 0.0, 0.0], [-0.336, 18.626, 0.0], [0.0, 0.0, 50.4]], "symbols": "O O Lu O O Lu O Si O Lu Lu O O O Si O O Si O O O Lu Lu O Si O Lu O O Lu O O O O Lu O O Lu O Si O Lu Lu O O O Si O O Si O O O Lu Lu O Si O Lu O O Lu O O O O Lu O O Lu O Si O Lu Lu O O O Si O O Si O O O Lu Lu O Si O Lu O O Lu O O O O Lu O O Lu O Si O Lu Lu O O O Si O O Si O O O Lu Lu O Si O Lu O O Lu O O O O Lu O O Lu O Si O Lu Lu O O O Si O O Si O O O Lu Lu O Si O Lu O O Lu O O O O Lu O O Lu O Si O Lu Lu O O O Si O O Si O O O Lu Lu O Si O Lu O O Lu O O O O Lu O O Lu O Si O Lu Lu O O O Si O O Si O O O Lu Lu O Si O Lu O O Lu O O O O Lu O O Lu O Si O Lu Lu O O O Si O O Si O O O Lu Lu O Si O Lu O O Lu O O Nb Nb Si Si Nb Nb Si Nb Nb Si Si Nb Nb Si Nb Nb Nb Nb Si Si Nb Nb Si Nb Nb Si Si Nb Nb Si Nb Nb Nb Nb Si Si Nb Nb Si Nb Nb Si Si Nb Nb Si Nb Nb Nb Nb Si Si Nb Nb Si Nb Nb Si Si Nb Nb Si Nb Nb Nb Nb Si Si Nb Nb Si Nb Nb Si Si Nb Nb Si Nb Nb Nb Nb Si Si Nb Nb Si Nb Nb Si Si Nb Nb Si Nb Nb Nb Nb Si Si Nb Nb Si Nb Nb Si Si Nb Nb Si Nb Nb Nb Nb Si Si Nb Nb Si Nb Nb Si Si Nb Nb Si Nb Nb", "substrate_atoms": 256, "positions_from_the_learned_potential_A": [[3.35, 8.35, 7.47], [0.93, 3.57, 7.62], [3.95, 6.33, 7.84], [0.49, 0.86, 8.17], [2.92, 1.81, 8.33], [1.32, 8.33, 8.32], [5.24, 4.66, 8.24], [1.37, 2.22, 8.38], [2.16, 6.2, 8.77], [4.29, 0.45, 9.01], [0.43, 4.94, 9.13], [7.36, 7.1, 9.07], [4.71, 7.14, 9.62], [5.32, 2.29, 9.65], [5.16, 3.9, 9.66], [1.05, 2.71, 9.98], [2.41, 8.71, 10.09], [6.2, 7.62, 10.1], [6.01, 9.22, 10.18], [6.54, 4.28, 10.51], [3.87, 4.37, 10.56], [3.08, 6.43, 11.0], [7.05, 1.83, 10.96], [1.3, 5.29, 11.19], [2.05, 9.25, 11.6], [6.37, 7.04, 11.61], [2.28, 3.3, 11.69], [0.66, 0.2, 11.81], [3.12, 1.27, 11.8], [7.3, 5.18, 12.35], [2.68, 8.06, 12.49], [0.36, 3.14, 12.65], [6.13, 1.33, 12.89], [3.63, 5.74, 13.07], [6.78, 8.57, 13.16], [3.4, 3.17, 13.68], [5.83, 4.28, 13.72], [4.2, 1.12, 13.74], [0.07, 6.77, 13.81], [4.25, 4.53, 13.96], [4.99, 8.49, 14.31], [7.17, 2.66, 14.48], [3.22, 7.34, 14.55], [2.57, 0.09, 14.82], [7.66, 0.18, 15.02], [0.27, 4.58, 15.26], [0.13, 6.19, 15.32], [3.91, 5.03, 15.48], [5.32, 1.78, 15.52], [1.31, 0.62, 15.68], [1.16, 2.23, 15.74], [1.57, 6.63, 15.98], [6.66, 6.72, 16.18], [5.84, 8.78, 16.45], [2.06, 4.15, 16.52], [4.08, 7.63, 16.69], [4.98, 2.28, 17.04], [1.36, 0.04, 17.19], [5.03, 5.69, 17.26], [3.4, 2.53, 17.28], [5.83, 3.64, 17.32], [2.29, 7.55, 17.84], [5.6, 1.07, 17.93], [3.1, 5.48, 18.11], [1.1, 3.69, 18.35], [6.39, 8.1, 18.53], [1.91, 1.62, 18.63], [6.16, 5.54, 19.14], [0.8, 6.64, 19.18], [6.96, 3.49, 19.21], [2.84, 9.14, 19.27], [7.01, 6.89, 19.42], [0.12, 1.54, 19.77], [2.14, 5.02, 19.95], [6.16, 0.39, 20.01], [5.33, 2.46, 20.28], [2.63, 2.54, 20.49], [3.04, 6.94, 20.73], [2.89, 8.56, 20.79], [6.68, 7.4, 20.95], [0.29, 4.14, 20.98], [4.07, 2.98, 21.14], [3.93, 4.6, 21.2], [4.33, 9.0, 21.44], [1.63, 9.08, 21.65], [0.97, 1.83, 21.91], [4.82, 6.52, 21.98], [7.01, 0.68, 22.15], [-0.05, 4.64, 22.51], [4.13, 2.4, 22.66], [0.0, 8.05, 22.72], [6.17, 4.9, 22.74], [0.8, 6.0, 22.78], [5.22, 0.6, 23.3], [0.57, 3.44, 23.4], [5.87, 7.79, 23.58], [3.78, 5.99, 23.87], [1.49, 1.11, 23.98], [4.64, 3.96, 24.06], [1.03, 7.9, 24.83], [3.55, 8.82, 24.56], [1.88, 5.83, 24.81], [5.85, 2.19, 24.76], [2.04, 9.2, 24.89], [2.82, 3.82, 25.37], [4.94, 7.3, 25.42], [0.99, 2.69, 25.4], [0.32, 4.72, 26.09], [5.44, 4.88, 25.87], [5.85, 9.24, 26.12], [5.81, 1.59, 26.26], [1.73, 0.55, 26.42], [3.22, 6.35, 26.65], [6.76, 5.26, 26.77], [6.66, 6.86, 26.77], [7.25, 2.0, 26.94], [4.54, 2.14, 27.1], [3.84, 4.22, 27.35], [-0.01, 8.65, 27.16], [2.11, 3.21, 28.23], [2.91, 6.97, 28.17], [6.38, 4.6, 28.23], [2.88, 1.14, 28.2], [1.39, 7.41, 28.18], [3.93, 8.24, 28.4], [0.02, 2.91, 28.84], [3.39, 5.69, 29.14], [0.84, 0.81, 29.08], [3.18, 17.66, 7.47], [0.77, 12.89, 7.62], [3.79, 15.65, 7.84], [0.32, 10.18, 8.17], [2.75, 11.13, 8.33], [1.15, 17.64, 8.32], [5.07, 13.97, 8.24], [1.2, 11.53, 8.38], [1.99, 15.52, 8.77], [4.12, 9.76, 9.01], [0.27, 14.25, 9.13], [7.19, 16.41, 9.07], [4.54, 16.45, 9.62], [5.15, 11.6, 9.65], [4.99, 13.21, 9.66], [0.88, 12.03, 9.98], [2.24, 18.02, 10.09], [6.04, 16.93, 10.1], [5.85, 18.53, 10.18], [6.38, 13.6, 10.51], [3.7, 13.69, 10.56], [2.91, 15.75, 11.0], [6.88, 11.14, 10.96], [1.13, 14.6, 11.19], [1.88, 18.57, 11.6], [6.2, 16.35, 11.61], [2.11, 12.62, 11.69], [0.49, 9.51, 11.81], [2.95, 10.58, 11.8], [7.13, 14.49, 12.35], [2.51, 17.37, 12.49], [0.19, 12.45, 12.65], [5.97, 10.64, 12.89], [3.46, 15.05, 13.07], [6.61, 17.88, 13.16], [3.23, 12.49, 13.68], [5.66, 13.59, 13.72], [4.03, 10.44, 13.74], [-0.09, 16.08, 13.81], [4.08, 13.84, 13.96], [4.82, 17.81, 14.31], [7.0, 11.97, 14.48], [3.06, 16.65, 14.55], [2.4, 9.41, 14.82], [7.49, 9.49, 15.02], [0.1, 13.89, 15.26], [-0.04, 15.51, 15.32], [3.74, 14.34, 15.48], [5.15, 11.09, 15.52], [1.14, 9.93, 15.68], [1.0, 11.55, 15.74], [1.4, 15.95, 15.98], [6.49, 16.03, 16.18], [5.67, 18.09, 16.45], [1.89, 13.47, 16.52], [3.91, 16.94, 16.69], [4.81, 11.59, 17.04], [1.19, 9.35, 17.19], [4.86, 15.0, 17.26], [3.24, 11.85, 17.28], [5.66, 12.95, 17.32], [2.12, 16.86, 17.84], [5.43, 10.39, 17.93], [2.93, 14.8, 18.11], [0.93, 13.0, 18.35], [6.22, 17.41, 18.53], [1.74, 10.93, 18.63], [5.99, 14.85, 19.14], [0.63, 15.95, 19.18], [6.79, 12.8, 19.21], [2.67, 18.45, 19.27], [6.85, 16.2, 19.42], [-0.04, 10.86, 19.77], [1.97, 14.33, 19.95], [5.99, 9.7, 20.01], [5.16, 11.77, 20.28], [2.46, 11.85, 20.49], [2.87, 16.25, 20.73], [2.72, 17.87, 20.79], [6.51, 16.71, 20.95], [0.12, 13.45, 20.98], [3.9, 12.29, 21.14], [3.76, 13.91, 21.2], [4.16, 18.31, 21.44], [1.46, 18.39, 21.65], [0.81, 11.14, 21.91], [4.65, 15.83, 21.98], [6.84, 9.99, 22.15], [-0.22, 13.96, 22.51], [3.96, 11.71, 22.66], [-0.17, 17.36, 22.72], [6.0, 14.21, 22.74], [0.63, 15.31, 22.78], [5.05, 9.91, 23.3], [0.4, 12.75, 23.4], [5.69, 17.16, 23.6], [3.63, 15.4, 23.86], [1.41, 10.38, 23.98], [4.49, 13.33, 24.07], [0.87, 17.25, 24.73], [3.36, 18.36, 24.69], [1.73, 15.22, 24.81], [5.31, 11.46, 24.83], [1.79, 18.57, 24.92], [2.78, 13.32, 25.37], [4.77, 16.66, 25.45], [1.12, 12.01, 25.41], [0.19, 14.08, 26.25], [5.27, 14.31, 25.93], [5.61, 18.6, 26.22], [5.66, 10.84, 26.27], [1.85, 9.77, 26.4], [2.88, 16.17, 26.48], [6.59, 14.62, 26.88], [6.48, 16.24, 26.96], [7.17, 11.36, 26.58], [4.54, 11.29, 27.36], [3.79, 13.4, 27.47], [7.4, 18.17, 27.48], [2.06, 12.18, 27.63], [2.63, 16.48, 28.06], [6.2, 13.75, 28.24], [2.8, 10.23, 28.37], [1.07, 16.84, 28.37], [3.51, 17.78, 28.53], [0.15, 12.29, 28.35], [2.88, 14.99, 28.7], [0.49, 10.13, 28.64], [5.53, 17.26, 42.89], [6.85, 0.93, 42.89], [1.69, 1.35, 42.93], [5.09, 2.86, 42.93], [0.67, 17.59, 41.68], [3.91, 0.6, 41.68], [6.02, 18.41, 40.65], [5.89, 2.53, 40.43], [0.9, 1.69, 40.43], [3.39, 2.11, 39.53], [2.13, 18.41, 39.55], [7.47, 17.97, 38.5], [4.91, 0.23, 38.5], [7.29, 2.11, 38.3], [4.84, 2.94, 37.41], [1.95, 1.28, 37.41], [6.8, 0.95, 35.97], [5.58, 17.24, 35.97], [0.47, 17.62, 35.97], [4.11, 0.57, 35.97], [1.99, 1.31, 34.54], [4.87, 2.92, 34.52], [7.36, 2.12, 33.64], [5.03, 0.16, 33.37], [-0.31, 18.0, 33.44], [2.19, 18.36, 32.52], [3.46, 2.08, 32.42], [1.04, 1.6, 31.44], [5.92, 2.57, 31.5], [6.29, 18.58, 31.02], [4.14, 0.28, 30.63], [0.87, 17.6, 30.44], [7.73, 3.29, 42.89], [0.92, 5.59, 42.89], [3.56, 6.01, 42.93], [6.96, 7.52, 42.93], [2.87, 3.62, 41.68], [5.78, 5.26, 41.68], [0.43, 4.44, 40.65], [-0.04, 7.18, 40.43], [2.76, 6.35, 40.43], [5.26, 6.77, 39.53], [4.33, 4.44, 39.55], [1.88, 4.0, 38.5], [6.78, 4.89, 38.5], [1.36, 6.77, 38.3], [6.7, 7.6, 37.41], [3.81, 5.94, 37.41], [0.87, 5.61, 35.97], [-0.01, 3.27, 35.97], [2.67, 3.65, 35.97], [5.98, 5.23, 35.97], [3.82, 5.93, 34.52], [6.71, 7.58, 34.54], [1.38, 6.78, 33.64], [6.83, 4.89, 33.39], [1.88, 4.0, 33.38], [4.36, 4.43, 32.44], [5.27, 6.75, 32.4], [2.83, 6.3, 31.46], [-0.07, 7.23, 31.48], [0.47, 4.49, 31.11], [5.73, 5.14, 30.3], [2.94, 3.64, 30.37], [1.8, 7.94, 42.89], [2.79, 10.24, 42.89], [5.42, 10.67, 42.93], [1.03, 12.17, 42.93], [4.74, 8.27, 41.68], [-0.15, 9.92, 41.68], [2.29, 9.09, 40.65], [1.83, 11.84, 40.43], [4.63, 11.0, 40.43], [7.12, 11.42, 39.53], [6.19, 9.1, 39.55], [3.74, 8.65, 38.5], [0.85, 9.54, 38.5], [3.23, 11.43, 38.3], [0.77, 12.26, 37.41], [5.68, 10.59, 37.41], [2.74, 10.26, 35.97], [1.85, 7.93, 35.97], [4.54, 8.31, 35.97], [0.05, 9.88, 35.97], [5.65, 10.61, 34.55], [0.75, 12.24, 34.55], [3.19, 11.41, 33.65], [0.84, 9.55, 33.41], [3.7, 8.63, 33.41], [6.17, 9.08, 32.5], [7.03, 11.49, 32.48], [4.59, 10.91, 31.48], [1.68, 11.91, 31.54], [2.28, 9.09, 31.16], [7.54, 9.95, 30.46], [4.84, 8.33, 30.37], [3.66, 12.6, 42.89], [4.65, 14.9, 42.89], [7.29, 15.32, 42.93], [2.89, 16.83, 42.93], [6.6, 12.93, 41.68], [1.71, 14.57, 41.68], [4.16, 13.75, 40.65], [3.69, 16.5, 40.43], [6.49, 15.66, 40.43], [1.19, 16.08, 39.53], [0.26, 13.75, 39.55], [5.61, 13.31, 38.5], [2.71, 14.2, 38.5], [5.09, 16.08, 38.3], [2.64, 16.91, 37.41], [-0.25, 15.25, 37.41], [4.6, 14.92, 35.97], [3.72, 12.59, 35.97], [6.4, 12.96, 35.97], [1.91, 14.54, 35.97], [-0.27, 15.25, 34.6], [2.67, 16.9, 34.6], [5.11, 16.09, 33.72], [2.67, 14.15, 33.45], [5.48, 13.38, 33.4], [0.18, 13.81, 32.5], [1.19, 16.08, 32.55], [6.58, 15.89, 31.6], [3.6, 16.26, 31.66], [3.89, 13.5, 31.13], [1.59, 14.64, 30.41], [6.39, 13.24, 30.56]], "relaxed_positions_A": [[3.35, 8.35, 7.47], [0.93, 3.57, 7.62], [3.95, 6.33, 7.84], [0.49, 0.86, 8.17], [2.92, 1.81, 8.33], [1.32, 8.33, 8.32], [5.24, 4.66, 8.24], [1.37, 2.22, 8.38], [2.16, 6.2, 8.77], [4.29, 0.45, 9.01], [0.43, 4.94, 9.13], [7.36, 7.1, 9.07], [4.71, 7.14, 9.62], [5.32, 2.29, 9.65], [5.16, 3.9, 9.66], [1.05, 2.71, 9.98], [2.41, 8.71, 10.09], [6.2, 7.62, 10.1], [6.01, 9.22, 10.18], [6.54, 4.28, 10.51], [3.87, 4.37, 10.56], [3.08, 6.43, 11.0], [7.05, 1.83, 10.96], [1.3, 5.29, 11.19], [2.05, 9.25, 11.6], [6.37, 7.04, 11.61], [2.28, 3.3, 11.69], [0.66, 0.2, 11.81], [3.12, 1.27, 11.8], [7.3, 5.18, 12.35], [2.68, 8.06, 12.49], [0.36, 3.14, 12.65], [6.13, 1.33, 12.89], [3.63, 5.74, 13.07], [6.78, 8.57, 13.16], [3.4, 3.17, 13.68], [5.83, 4.28, 13.72], [4.2, 1.12, 13.74], [0.07, 6.77, 13.81], [4.25, 4.53, 13.96], [4.99, 8.49, 14.31], [7.17, 2.66, 14.48], [3.22, 7.34, 14.55], [2.57, 0.09, 14.82], [7.66, 0.18, 15.02], [0.27, 4.58, 15.26], [0.13, 6.19, 15.32], [3.91, 5.03, 15.48], [5.32, 1.78, 15.52], [1.31, 0.62, 15.68], [1.16, 2.23, 15.74], [1.57, 6.63, 15.98], [6.66, 6.72, 16.18], [5.84, 8.78, 16.45], [2.06, 4.15, 16.52], [4.08, 7.63, 16.69], [4.98, 2.28, 17.04], [1.36, 0.04, 17.19], [5.03, 5.69, 17.26], [3.4, 2.53, 17.28], [5.83, 3.64, 17.32], [2.29, 7.55, 17.84], [5.6, 1.07, 17.93], [3.1, 5.48, 18.11], [1.1, 3.69, 18.35], [6.39, 8.1, 18.53], [1.91, 1.62, 18.63], [6.16, 5.54, 19.14], [0.8, 6.64, 19.18], [6.96, 3.49, 19.21], [2.84, 9.14, 19.27], [7.01, 6.89, 19.42], [0.12, 1.54, 19.77], [2.14, 5.02, 19.95], [6.16, 0.39, 20.01], [5.33, 2.46, 20.28], [2.63, 2.54, 20.49], [3.04, 6.94, 20.73], [2.89, 8.56, 20.79], [6.68, 7.4, 20.95], [0.29, 4.14, 20.98], [4.07, 2.98, 21.14], [3.93, 4.6, 21.2], [4.33, 9.0, 21.44], [1.63, 9.08, 21.65], [0.97, 1.83, 21.91], [4.82, 6.52, 21.98], [7.01, 0.68, 22.15], [-0.05, 4.64, 22.51], [4.13, 2.4, 22.66], [0.0, 8.05, 22.72], [6.17, 4.9, 22.74], [0.8, 6.0, 22.78], [5.22, 0.6, 23.3], [0.57, 3.44, 23.4], [5.87, 7.79, 23.52], [3.79, 6.01, 23.81], [1.51, 1.15, 23.94], [4.63, 3.98, 24.04], [1.06, 7.91, 24.73], [3.56, 8.85, 24.52], [1.92, 5.84, 24.79], [5.81, 2.21, 24.69], [2.04, 9.23, 24.84], [2.83, 3.86, 25.3], [4.95, 7.32, 25.37], [1.03, 2.72, 25.4], [0.34, 4.75, 26.0], [5.45, 4.88, 25.79], [5.87, 9.25, 26.03], [5.79, 1.61, 26.2], [1.72, 0.59, 26.35], [3.26, 6.36, 26.54], [6.77, 5.28, 26.69], [6.68, 6.88, 26.64], [7.23, 2.04, 26.87], [4.49, 2.12, 27.0], [3.87, 4.22, 27.3], [-0.01, 8.66, 27.13], [2.11, 3.2, 28.09], [2.92, 6.98, 28.06], [6.38, 4.63, 28.14], [2.82, 1.16, 28.16], [1.39, 7.4, 28.0], [3.91, 8.26, 28.3], [0.04, 2.97, 28.77], [3.39, 5.69, 29.01], [0.8, 0.88, 29.01], [3.18, 17.66, 7.47], [0.77, 12.89, 7.62], [3.79, 15.65, 7.84], [0.32, 10.18, 8.17], [2.75, 11.13, 8.33], [1.15, 17.64, 8.32], [5.07, 13.97, 8.24], [1.2, 11.53, 8.38], [1.99, 15.52, 8.77], [4.12, 9.76, 9.01], [0.27, 14.25, 9.13], [7.19, 16.41, 9.07], [4.54, 16.45, 9.62], [5.15, 11.6, 9.65], [4.99, 13.21, 9.66], [0.88, 12.03, 9.98], [2.24, 18.02, 10.09], [6.04, 16.93, 10.1], [5.85, 18.53, 10.18], [6.38, 13.6, 10.51], [3.7, 13.69, 10.56], [2.91, 15.75, 11.0], [6.88, 11.14, 10.96], [1.13, 14.6, 11.19], [1.88, 18.57, 11.6], [6.2, 16.35, 11.61], [2.11, 12.62, 11.69], [0.49, 9.51, 11.81], [2.95, 10.58, 11.8], [7.13, 14.49, 12.35], [2.51, 17.37, 12.49], [0.19, 12.45, 12.65], [5.97, 10.64, 12.89], [3.46, 15.05, 13.07], [6.61, 17.88, 13.16], [3.23, 12.49, 13.68], [5.66, 13.59, 13.72], [4.03, 10.44, 13.74], [-0.09, 16.08, 13.81], [4.08, 13.84, 13.96], [4.82, 17.81, 14.31], [7.0, 11.97, 14.48], [3.06, 16.65, 14.55], [2.4, 9.41, 14.82], [7.49, 9.49, 15.02], [0.1, 13.89, 15.26], [-0.04, 15.51, 15.32], [3.74, 14.34, 15.48], [5.15, 11.09, 15.52], [1.14, 9.93, 15.68], [1.0, 11.55, 15.74], [1.4, 15.95, 15.98], [6.49, 16.03, 16.18], [5.67, 18.09, 16.45], [1.89, 13.47, 16.52], [3.91, 16.94, 16.69], [4.81, 11.59, 17.04], [1.19, 9.35, 17.19], [4.86, 15.0, 17.26], [3.24, 11.85, 17.28], [5.66, 12.95, 17.32], [2.12, 16.86, 17.84], [5.43, 10.39, 17.93], [2.93, 14.8, 18.11], [0.93, 13.0, 18.35], [6.22, 17.41, 18.53], [1.74, 10.93, 18.63], [5.99, 14.85, 19.14], [0.63, 15.95, 19.18], [6.79, 12.8, 19.21], [2.67, 18.45, 19.27], [6.85, 16.2, 19.42], [-0.04, 10.86, 19.77], [1.97, 14.33, 19.95], [5.99, 9.7, 20.01], [5.16, 11.77, 20.28], [2.46, 11.85, 20.49], [2.87, 16.25, 20.73], [2.72, 17.87, 20.79], [6.51, 16.71, 20.95], [0.12, 13.45, 20.98], [3.9, 12.29, 21.14], [3.76, 13.91, 21.2], [4.16, 18.31, 21.44], [1.46, 18.39, 21.65], [0.81, 11.14, 21.91], [4.65, 15.83, 21.98], [6.84, 9.99, 22.15], [-0.22, 13.96, 22.51], [3.96, 11.71, 22.66], [-0.17, 17.36, 22.72], [6.0, 14.21, 22.74], [0.63, 15.31, 22.78], [5.05, 9.91, 23.3], [0.4, 12.75, 23.4], [5.69, 17.15, 23.55], [3.65, 15.4, 23.8], [1.42, 10.42, 23.94], [4.49, 13.35, 24.06], [0.91, 17.26, 24.64], [3.37, 18.37, 24.63], [1.76, 15.24, 24.79], [5.32, 11.49, 24.77], [1.8, 18.6, 24.87], [2.78, 13.34, 25.34], [4.79, 16.68, 25.41], [1.12, 12.03, 25.42], [0.21, 14.12, 26.08], [5.26, 14.33, 25.87], [5.64, 18.62, 26.11], [5.67, 10.85, 26.22], [1.83, 9.8, 26.34], [2.91, 16.2, 26.38], [6.61, 14.64, 26.78], [6.51, 16.26, 26.84], [7.17, 11.39, 26.54], [4.52, 11.3, 27.27], [3.79, 13.4, 27.41], [7.37, 18.23, 27.44], [2.05, 12.2, 27.58], [2.65, 16.52, 27.97], [6.27, 13.75, 28.12], [2.79, 10.24, 28.31], [1.11, 16.99, 28.24], [3.58, 17.82, 28.38], [0.16, 12.26, 28.34], [2.79, 14.99, 28.55], [0.53, 10.13, 28.57], [5.55, 17.26, 42.86], [6.88, 0.93, 42.86], [1.72, 1.35, 42.9], [5.12, 2.86, 42.89], [0.7, 17.59, 41.64], [3.94, 0.6, 41.65], [6.05, 18.4, 40.62], [5.92, 2.53, 40.4], [0.93, 1.69, 40.4], [3.42, 2.11, 39.5], [2.16, 18.41, 39.52], [7.5, 17.96, 38.47], [4.94, 0.23, 38.46], [7.32, 2.11, 38.27], [4.87, 2.94, 37.38], [1.98, 1.28, 37.38], [6.83, 0.95, 35.93], [5.61, 17.24, 35.93], [0.5, 17.62, 35.93], [4.14, 0.57, 35.93], [2.03, 1.31, 34.45], [4.88, 2.91, 34.43], [7.39, 2.13, 33.56], [5.05, 0.17, 33.35], [-0.29, 17.98, 33.41], [2.21, 18.37, 32.43], [3.49, 2.06, 32.3], [1.03, 1.6, 31.35], [5.96, 2.57, 31.43], [6.29, 18.57, 31.09], [4.17, 0.17, 30.48], [0.89, 17.58, 30.38], [7.75, 3.29, 42.86], [0.95, 5.59, 42.86], [3.58, 6.01, 42.9], [6.98, 7.52, 42.89], [2.9, 3.62, 41.64], [5.81, 5.26, 41.65], [0.46, 4.44, 40.62], [-0.01, 7.18, 40.4], [2.79, 6.35, 40.4], [5.29, 6.77, 39.5], [4.36, 4.44, 39.52], [1.9, 4.0, 38.47], [6.81, 4.89, 38.46], [1.39, 6.77, 38.27], [6.73, 7.6, 37.38], [3.84, 5.94, 37.38], [0.9, 5.61, 35.93], [0.02, 3.27, 35.93], [2.7, 3.65, 35.93], [6.01, 5.23, 35.93], [3.86, 5.93, 34.46], [6.72, 7.58, 34.48], [1.4, 6.76, 33.57], [6.84, 4.91, 33.33], [1.91, 3.98, 33.31], [4.37, 4.43, 32.37], [5.27, 6.76, 32.34], [2.82, 6.29, 31.4], [-0.09, 7.24, 31.43], [0.45, 4.45, 31.09], [5.74, 5.2, 30.23], [2.96, 3.66, 30.29], [1.82, 7.94, 42.86], [2.82, 10.24, 42.86], [5.45, 10.67, 42.9], [1.05, 12.17, 42.89], [4.76, 8.27, 41.64], [-0.12, 9.91, 41.65], [2.32, 9.09, 40.62], [1.85, 11.84, 40.4], [4.66, 11.0, 40.4], [7.15, 11.42, 39.5], [6.22, 9.09, 39.52], [3.77, 8.65, 38.47], [0.88, 9.54, 38.46], [3.26, 11.42, 38.27], [0.8, 12.26, 37.38], [5.71, 10.59, 37.38], [2.77, 10.26, 35.93], [1.88, 7.93, 35.93], [4.57, 8.31, 35.93], [0.08, 9.88, 35.93], [5.7, 10.62, 34.49], [0.77, 12.23, 34.47], [3.23, 11.41, 33.6], [0.85, 9.55, 33.36], [3.7, 8.62, 33.35], [6.16, 9.1, 32.44], [7.06, 11.5, 32.39], [4.59, 10.94, 31.41], [1.73, 11.91, 31.5], [2.29, 9.09, 31.14], [7.52, 9.93, 30.39], [4.88, 8.33, 30.28], [3.69, 12.6, 42.86], [4.68, 14.9, 42.86], [7.31, 15.32, 42.9], [2.92, 16.83, 42.89], [6.63, 12.93, 41.64], [1.74, 14.57, 41.65], [4.18, 13.75, 40.62], [3.72, 16.5, 40.4], [6.52, 15.66, 40.4], [1.22, 16.08, 39.5], [0.29, 13.75, 39.52], [5.63, 13.31, 38.47], [2.74, 14.2, 38.46], [5.12, 16.08, 38.27], [2.67, 16.91, 37.38], [-0.22, 15.25, 37.38], [4.63, 14.92, 35.93], [3.74, 12.59, 35.93], [6.43, 12.96, 35.93], [1.94, 14.54, 35.93], [-0.22, 15.23, 34.56], [2.68, 16.92, 34.54], [5.16, 16.1, 33.67], [2.71, 14.16, 33.41], [5.51, 13.38, 33.35], [0.21, 13.8, 32.43], [1.2, 16.09, 32.5], [6.6, 15.87, 31.55], [3.62, 16.27, 31.64], [3.93, 13.56, 31.08], [1.62, 14.69, 30.35], [6.45, 13.28, 30.49]], "largest_force_eV_per_A": 0.037}, "notes_on_the_results": {"warnings": ["Lu₂SiO₅'s bare levels, and so the dipole, are those of its partly filled plane, and may be far from a real surface's. So may the line-up, where the crystals hardly bond."]}, "run_times": ["structure search with the learned potential PET-MAD and D3 (384 atoms): 1,647 s on 16 vCPUs (AMD EPYC).", "r²SCAN+rVV10 potentials and edges of a bulk crystal in our DFT code (32 atoms): 26 s on 16 vCPUs (AMD EPYC).", "HSE06 band edges of a bulk crystal in our DFT code (32 atoms): 62 s on 60 vCPUs (AMD EPYC).", "r²SCAN+rVV10 relaxation of a slab in our DFT code, 7 runs (384 atoms): 4,277 to 12,091 s each on 60 vCPUs (AMD EPYC, Intel Xeon).", "r²SCAN+rVV10 single point of a slab in our DFT code, 3 runs (384 atoms): 4,260 to 11,418 s each on 60 vCPUs (AMD EPYC, Intel Xeon).", "r²SCAN+rVV10 relaxation of a slab in our DFT code (256 atoms): 3,379 s on 16 vCPUs (AMD EPYC).", "r²SCAN+rVV10 single point of a slab in our DFT code (256 atoms): 2,752 s on 16 vCPUs (AMD EPYC).", "r²SCAN+rVV10 relaxation of a slab in our DFT code, 3 runs (128 atoms): 146 to 197 s each on 16 vCPUs (AMD EPYC).", "r²SCAN+rVV10 single point of a slab in our DFT code, 3 runs (128 atoms): 107 to 132 s each on 16 vCPUs (AMD EPYC)."]}